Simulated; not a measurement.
{"formula": "FrAs4O6Cl", "space_group": "P6/mmm", "property": "band gap", "method": {"name": "HSE06, without phonons or spin–orbit coupling, but for the values that name the coupling", "program": "dft", "known_error": "In our tests on crystals other than halides to which it gave 4 to 6 eV, HSE06 missed 14 measured band gaps by 0.4 eV on average, nearly always too narrow, and 28 edges of absorption by as much, either way."}, "notes": ["The change that spin–orbit coupling makes to the gap is from HSE06 made self-consistent with it.", "The remaining notes are on the crystal's structure and ground state.", "Nearly all the compounds of Fr from which the hull is built are copies of like elements' compounds, so a missing competing phase is likelier than usual."], "structure": {"cell": {"a": 5.261, "c": 9.635}, "sites": [["Fr", "1a", 0, 0, 0], ["As", "4h", "1/3", "2/3", 0.3124], ["O", "6i", 0.5, 0, 0.2114], ["Cl", "1b", 0, 0, 0.5]], "relaxed_in": "r²SCAN+rVV10", "starting_structure": "a guess, made by putting other elements into another crystal's structure, with its cell estimated from like compounds, by learned potentials and a fit to DFT's volumes"}, "values": {"band_gap_eV": 4.71, "gap_type": "indirect", "valence_top_at": "M", "conduction_bottom_at": "Γ", "least_direct_gap_eV": 4.83, "least_direct_gap_at": "Γ", "band_gap_with_spin_orbit_eV": 4.7, "least_direct_gap_with_spin_orbit_eV": 4.82}, "ground_state": {"method": "r²SCAN+rVV10", "program": "dft", "energy_above_hull_meV_per_atom": 0, "band_gap_eV": 3.91, "band_gap_with_spin_orbit_eV": 3.9, "magnetic_order": "none"}, "run_times": {"this_property": ["HSE06 single point with band energies (12 atoms, 32 k-points, bands at 4 k-points): 26 s on 16 vCPUs (Intel Xeon).", "HSE06 single point (12 atoms, 32 k-points): 7 s on 16 vCPUs (AMD EPYC).", "HSE06+SOC single point (12 atoms, 32 k-points): 4.1 min on 32 vCPUs (Intel Xeon).", "Together these used 2.3 vCPU-hours."]}}